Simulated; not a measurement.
{"material": "Fdd2 Au₂O₃(100) on P-3m1 HfSe₂(0001)", "family": "junctions of semiconductors and insulators", "design": {"substrate": "HfSe2", "film": "Au2O3", "fit": 1}, "method": "One abrupt interface between two stoichiometric slabs in vacuum, at 0 K, with the film strained to the substrate. Indices are on the axes of each space group's standard setting. Each crystal was relaxed beforehand in r²SCAN+rVV10 in VASP. The learned potential PET-MAD ranked its faces and endings, and with D3 chose the arrangement, and but for magnetic metals and some other magnets set the film's thinning and inner displacements and each slab's far face, which DFT holds as they are. r²SCAN+rVV10 in our DFT code (PAW, 480 eV, dipole correction) relaxed up to 6 Å on each side of the interface, and the same atoms of each slab alone, for up to three pairs of endings. The values are those of the pair with the highest work of separation less the cost of its two cuts, which is the potential's less what the bare slabs gain in DFT. Band edges are those of the unstrained bulk crystals in HSE06, plus any spin–orbit shift from r²SCAN in VASP, lined up by the atoms' potentials in each slab's middle, and followed to the interface along any field there.", "check_against_measurements": {"summary": "The valence offsets were compared with published measurements on 103 pairs, whatever face was measured, and the conduction offsets on 40, many of them derived from measured gaps. They were 0.91 and 0.93 eV off (root mean square). Half of the valence offsets were within 0.38 eV, but 19 missed by over 1 eV, and the worst by 3.9 eV. Sorted afterwards, those with a face that is said to be made neutral by a partly filled plane, or with a warning of a field, did no better than predicting no change, and those with a gap of over 6 eV were about 1.2 eV off. The work and the dipole are unchecked. About a fifth of the library was added after this comparison: most of its magnets, ordered alloys and semimetals, every crystal of over 24 atoms, and those with Pr, Nd or a noble gas.", "properties": {"valence offset": {"bar": "missed, with a mean error in a change of 0.92 eV, against a bar of 0.35 and 1.76 for predicting no change", "least_change_taken_as_resolved": "0.95 eV"}, "conduction offset": {"bar": "missed, with a mean error in a change of 0.70 eV, against a bar of 0.35 and 1.42 for predicting no change", "least_change_taken_as_resolved": "0.95 eV"}}}, "known_limit": "Our DFT code often warns that a k-mesh, which is shifted off Γ, lacks the crystal's symmetry. For 107 bulk crystals with that warning, the HSE06 gaps were within 0.1 eV of VASP's. Its effect on the slabs is untested.", "warnings": ["Nothing tests how far the two crystals would react in time, or whether this interface could be grown. Other faces, endings or oxygen contents can give very different values."], "caution": "Some of these results are doubtful; see the notes after them.", "substrate": {"formula": "HfSe2", "space_group": "P-3m1", "lattice_lengths_A": [3.755, 3.755, 6.19], "face": "(0001)", "cells_in_the_ending": 1, "outer_planes_before_relaxing": "Se, Hf at 1.6 Å", "on_the_relaxed_bare_face": "each element's outermost atom lies at a depth of 0.0 Å for Se and 1.6 Å for Hf", "hse06_gap_eV": 1.0, "r2scan_rvv10_gap_without_spin_orbit_coupling_eV": 0.78, "spin_orbit_coupling_included": true, "bare_ionisation_energy_eV": 5.87, "bare_electron_affinity_eV": 4.87}, "film": {"formula": "Au2O3", "space_group": "Fdd2", "lattice_lengths_A": [10.542, 12.862, 3.847], "face": "(100)", "cells_in_the_ending": 1, "outer_planes_before_relaxing": "Au, O₂ at 1.1 Å, O at 1.4 Å, Au₂ at 2.6 Å (the cut goes through a plane of Au₂, and leaves it partly filled, with Au)", "on_the_relaxed_bare_face": "each element's outermost atom lies at a depth of 0.0 Å for Au and 0.1 Å for O", "note": "The lattice lengths are the unstrained crystal's, and the bare levels the strained film's.", "hse06_gap_eV": 2.5, "r2scan_rvv10_gap_without_spin_orbit_coupling_eV": 1.28, "spin_orbit_coupling_included": true, "bare_ionisation_energy_eV": 7.66, "bare_electron_affinity_eV": 5.16}, "fit": "2 cells of Au₂O₃(100) on 4 of HfSe₂(0001), with [001] along [11-20], in 48.8 Å² and 138 atoms; the film is strained by +1.1% and −2.4% in the plane and +0.7% along its normal", "values": {"valence_offset_eV": -0.66, "conduction_offset_eV": 0.84, "work_of_separation_J_per_m2": 0.44, "shortest_distance_across_A": 2.5, "interface_dipole_eV": 1.13, "alignment": "straddling (type I), with the lower conduction edge in HfSe₂ and the higher valence edge in HfSe₂"}, "standard_errors": {}, "definitions": {"valence_offset_eV": "The film's valence edge less the substrate's.", "conduction_offset_eV": "The film's conduction edge less the substrate's.", "work_of_separation_J_per_m2": "The energy to part the interface into two relaxed slabs, with the film still strained.", "shortest_distance_across_A": "The shortest distance between an atom of the substrate and one of the film.", "interface_dipole_eV": "How far joining raises the film's levels against the substrate's, from where a common vacuum level puts them."}, "search": ["the learned potential PET-MAD, with D3's dispersion, relaxed 32 placings, and has a work of separation of 0.47 J/m² for this one", "HfSe₂ ends, before relaxing and in one cell of its face, in Se, Hf at 1.6 Å", "Au₂O₃ ends, before relaxing and in one cell of its face, in Au, O₂ at 1.1 Å, O at 1.4 Å, Au₂ at 2.6 Å (the cut goes through a plane of Au₂, and leaves it partly filled, with Au)"], "other_endings": [], "bonding": "shortest distance across 2.50 Å (Au–Se, the film's atom first); contacts within 1.17 times their covalent radii and 0.7 Å of both atoms' shortest: Au–Se 4.1 per nm² at 2.50–2.83 Å", "structure": {"cell_A": [[3.755, 0.0, 0.0], [0.0, 13.007, 0.0], [0.0, 0.0, 60.48]], "symbols": "Se Hf Se Se Hf Se Se Hf Se Se Hf Se Se Hf Se Se Hf Se Se Hf Se Se Hf Se Se Hf Se Se Hf Se Se Hf Se Se Hf Se Se Hf Se Se Hf Se Se Hf Se Se Hf Se Au O O O Au Au O O O Au Au O O O Au Au O O O Au Au O O O Au Au O O O Au Au O O O Au Au O O O Au Au O O O Au Au O O O Au Au O O O Au Au O O O Au Au O O O Au Au O O O Au Au O O O Au Au O O O Au Au O O O Au Au O O O Au", "substrate_atoms": 48, "positions_from_the_learned_potential_A": [[1.87, 1.08, 7.07], [3.75, 13.0, 8.63], [3.75, 2.17, 10.18], [1.88, 1.08, 13.28], [0.0, 0.0, 14.84], [3.75, 2.17, 16.39], [1.88, 1.08, 19.47], [0.0, 0.0, 21.03], [3.75, 2.17, 22.58], [1.83, 1.11, 25.72], [3.71, 12.92, 27.22], [3.59, 2.14, 28.73], [3.75, 4.33, 7.07], [1.87, 3.25, 8.63], [1.88, 5.42, 10.18], [3.75, 4.34, 13.28], [1.88, 3.25, 14.84], [1.88, 5.42, 16.39], [3.75, 4.34, 19.47], [1.88, 3.25, 21.03], [1.88, 5.42, 22.58], [3.64, 4.33, 25.64], [1.74, 3.33, 27.21], [1.78, 5.41, 28.81], [1.87, 7.59, 7.07], [3.75, 6.5, 8.63], [3.75, 8.67, 10.18], [1.88, 7.59, 13.28], [-0.0, 6.5, 14.84], [3.75, 8.67, 16.39], [1.88, 7.59, 19.47], [-0.0, 6.5, 21.03], [3.75, 8.67, 22.58], [1.79, 7.59, 25.73], [3.66, 6.43, 27.25], [0.0, 8.67, 28.73], [3.75, 10.84, 7.07], [1.87, 9.75, 8.63], [1.88, 11.93, 10.18], [3.75, 10.84, 13.28], [1.88, 9.76, 14.84], [1.88, 11.92, 16.39], [3.75, 10.84, 19.47], [1.88, 9.76, 21.03], [1.88, 11.92, 22.58], [3.73, 10.82, 25.61], [1.87, 9.83, 27.19], [1.84, 11.92, 28.78], [0.85, 6.77, 53.41], [1.06, 8.76, 53.18], [0.67, 4.8, 53.06], [2.72, 6.76, 52.81], [2.38, 8.48, 51.7], [3.17, 5.09, 51.57], [1.89, 10.01, 50.52], [3.6, 7.81, 50.27], [1.84, 5.59, 50.06], [3.26, 10.45, 49.03], [2.35, 7.18, 48.89], [2.83, 8.84, 47.86], [2.63, 4.52, 47.64], [0.95, 6.72, 47.42], [0.46, 8.38, 46.39], [1.4, 5.13, 46.23], [0.02, 9.97, 45.2], [1.69, 7.78, 44.98], [0.02, 5.59, 44.77], [1.4, 10.43, 43.74], [0.46, 7.18, 43.57], [0.95, 8.84, 42.55], [0.75, 4.52, 42.33], [2.83, 6.72, 42.11], [2.34, 8.38, 41.08], [3.28, 5.13, 40.93], [1.89, 9.97, 39.9], [3.57, 7.78, 39.67], [1.89, 5.59, 39.46], [3.28, 10.43, 38.44], [2.34, 7.18, 38.27], [2.83, 8.84, 37.24], [2.63, 4.52, 37.03], [0.95, 6.72, 36.81], [0.49, 8.38, 35.78], [1.41, 5.12, 35.62], [0.08, 9.98, 34.6], [1.73, 7.7, 34.42], [0.07, 5.54, 34.09], [1.4, 10.43, 33.06], [0.5, 7.11, 32.97], [0.93, 8.79, 32.04], [0.54, 4.27, 31.43], [3.01, 6.79, 31.39], [2.59, 8.72, 30.92], [2.73, 0.27, 53.41], [2.94, 2.25, 53.18], [2.55, 11.3, 53.06], [0.85, 0.26, 52.81], [0.5, 1.98, 51.7], [1.29, 11.59, 51.57], [0.01, 3.5, 50.52], [1.73, 1.31, 50.27], [3.72, 12.09, 50.06], [1.38, 3.94, 49.03], [0.47, 0.68, 48.89], [0.95, 2.34, 47.86], [0.75, 11.03, 47.64], [2.83, 0.22, 47.42], [2.34, 1.87, 46.39], [3.28, 11.63, 46.23], [1.89, 3.47, 45.2], [3.57, 1.28, 44.98], [1.89, 12.09, 44.77], [3.28, 3.93, 43.74], [2.34, 0.67, 43.57], [2.83, 2.34, 42.55], [2.63, 11.03, 42.33], [0.95, 0.22, 42.11], [0.46, 1.87, 41.08], [1.4, 11.63, 40.93], [0.02, 3.47, 39.9], [1.69, 1.28, 39.67], [0.02, 12.09, 39.46], [1.4, 3.93, 38.44], [0.46, 0.67, 38.27], [0.95, 2.34, 37.24], [0.75, 11.03, 37.03], [2.83, 0.22, 36.81], [2.35, 1.87, 35.78], [3.31, 11.63, 35.6], [1.9, 3.48, 34.6], [3.58, 1.23, 34.41], [2.01, 12.04, 34.04], [3.2, 3.96, 33.06], [2.39, 0.63, 32.93], [2.59, 2.38, 32.06], [2.37, 10.71, 31.34], [1.33, 0.37, 31.21], [1.0, 2.36, 30.9]], "relaxed_positions_A": [[1.87, 1.08, 7.07], [3.75, 13.0, 8.63], [3.75, 2.17, 10.18], [1.88, 1.08, 13.28], [0.0, 0.0, 14.84], [3.75, 2.17, 16.39], [1.88, 1.08, 19.47], [0.0, 0.0, 21.03], [3.75, 2.17, 22.58], [1.84, 1.11, 25.7], [3.72, 12.93, 27.21], [3.62, 2.14, 28.75], [3.75, 4.33, 7.07], [1.87, 3.25, 8.63], [1.88, 5.42, 10.18], [3.75, 4.34, 13.28], [1.88, 3.25, 14.84], [1.88, 5.42, 16.39], [3.75, 4.34, 19.47], [1.88, 3.25, 21.03], [1.88, 5.42, 22.58], [3.67, 4.32, 25.65], [1.77, 3.31, 27.21], [1.82, 5.43, 28.8], [1.87, 7.59, 7.07], [3.75, 6.5, 8.63], [3.75, 8.67, 10.18], [1.88, 7.59, 13.28], [0.0, 6.5, 14.84], [3.75, 8.67, 16.39], [1.88, 7.59, 19.47], [0.0, 6.5, 21.03], [3.75, 8.67, 22.58], [1.83, 7.55, 25.63], [3.7, 6.49, 27.22], [-0.0, 8.7, 28.65], [3.75, 10.84, 7.07], [1.87, 9.75, 8.63], [1.88, 11.93, 10.18], [3.75, 10.84, 13.28], [1.88, 9.76, 14.84], [1.88, 11.92, 16.39], [3.75, 10.84, 19.47], [1.88, 9.76, 21.03], [1.88, 11.92, 22.58], [3.73, 10.85, 25.55], [1.87, 9.78, 27.1], [1.84, 11.88, 28.74], [0.86, 6.78, 53.42], [1.06, 8.76, 53.2], [0.67, 4.8, 53.07], [2.73, 6.76, 52.82], [2.38, 8.49, 51.71], [3.17, 5.09, 51.58], [1.9, 10.01, 50.54], [3.61, 7.82, 50.28], [1.85, 5.59, 50.07], [3.26, 10.45, 49.04], [2.36, 7.19, 48.91], [2.84, 8.84, 47.87], [2.63, 4.53, 47.65], [0.96, 6.72, 47.43], [0.47, 8.38, 46.4], [1.41, 5.13, 46.25], [0.02, 9.98, 45.22], [1.69, 7.79, 44.99], [0.02, 5.59, 44.78], [1.41, 10.44, 43.76], [0.47, 7.18, 43.59], [0.96, 8.84, 42.56], [0.76, 4.53, 42.35], [2.84, 6.72, 42.12], [2.35, 8.38, 41.1], [3.29, 5.13, 40.94], [1.9, 9.98, 39.91], [3.57, 7.79, 39.69], [1.9, 5.59, 39.48], [3.29, 10.44, 38.45], [2.35, 7.18, 38.28], [2.84, 8.84, 37.25], [2.63, 4.53, 37.04], [0.96, 6.72, 36.82], [0.48, 8.38, 35.79], [1.42, 5.12, 35.63], [-0.0, 9.98, 34.62], [1.72, 7.76, 34.4], [0.08, 5.54, 34.12], [1.31, 10.47, 33.11], [0.51, 7.08, 32.99], [0.84, 8.81, 31.94], [0.59, 4.25, 31.47], [3.0, 6.8, 31.44], [2.71, 8.77, 31.28], [2.73, 0.27, 53.42], [2.94, 2.26, 53.2], [2.55, 11.31, 53.07], [0.85, 0.26, 52.82], [0.51, 1.98, 51.71], [1.3, 11.6, 51.58], [0.02, 3.51, 50.54], [1.73, 1.32, 50.28], [3.72, 12.1, 50.07], [1.39, 3.95, 49.04], [0.48, 0.68, 48.91], [0.96, 2.34, 47.87], [0.76, 11.03, 47.65], [2.84, 0.22, 47.43], [2.35, 1.88, 46.4], [3.29, 11.63, 46.25], [1.9, 3.47, 45.22], [3.57, 1.28, 44.99], [1.9, 12.1, 44.78], [3.29, 3.93, 43.76], [2.35, 0.68, 43.59], [2.84, 2.34, 42.56], [2.63, 11.03, 42.35], [0.96, 0.22, 42.12], [0.47, 1.88, 41.1], [1.41, 11.63, 40.94], [0.02, 3.47, 39.91], [1.69, 1.28, 39.69], [0.02, 12.1, 39.48], [1.41, 3.93, 38.45], [0.47, 0.68, 38.28], [0.96, 2.34, 37.25], [0.76, 11.03, 37.04], [2.84, 0.22, 36.82], [2.35, 1.88, 35.79], [3.29, 11.63, 35.64], [1.91, 3.49, 34.62], [3.57, 1.23, 34.41], [1.94, 12.05, 34.11], [3.23, 3.94, 33.09], [2.38, 0.61, 32.96], [2.67, 2.35, 32.05], [2.49, 10.75, 31.56], [1.33, 0.34, 31.24], [0.98, 2.31, 30.99]], "largest_force_eV_per_A": 0.054}, "notes_on_the_results": {"warnings": ["Alone, the slab of Au₂O₃ has states deep in its gap, as a face that isn't fully reconstructed does. Its bare levels, the dipole and the work may therefore be far from a real surface's, and so may the line-up where the crystals hardly bond."]}, "run_times": ["structure search with the learned potential PET-MAD and D3 (138 atoms): 299 s on 16 vCPUs (AMD EPYC).", "r²SCAN+rVV10 potentials and edges of a bulk crystal in our DFT code, 2 runs (3 to 10 atoms): 3 to 10 s each on 16 vCPUs (AMD EPYC).", "HSE06 band edges of a bulk crystal in our DFT code, 2 runs (3 to 10 atoms): 6 to 13 s each on 16 vCPUs (AMD EPYC).", "r²SCAN+rVV10 relaxation of a slab in our DFT code, 3 runs (48 to 138 atoms): 71 to 552 s each on 16 vCPUs (Intel Xeon).", "r²SCAN+rVV10 single point of a slab in our DFT code, 3 runs (48 to 138 atoms): 102 to 457 s each on 16 vCPUs (Intel Xeon)."]}